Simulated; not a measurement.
{"formula": "Ti2PdP2", "space_group": "P6_3/mmc", "property": "Bader charges", "method": {"name": "r²SCAN, with Bader's analysis of the density", "program": "our DFT code", "known_error": "In our tests on over 100 crystals, our DFT code's and VASP's mean charges of an element differed by 0.01 e in the median, and by about 0.3 e at most, in perchlorates, where our DFT code's match a calculation with all the electrons."}, "notes": ["Sites are numbered by element in the order of the structure's list, and are given only where an element's atoms differ by 0.05 e or more.", "A Bader charge is not an oxidation state: in a salt it's usually smaller, and in an alloy it also counts how the atoms share the space.", "Our own script averages the atoms' charges, and gives any maximum of the density on a bond between two like atoms of a non-metal or metalloid to those atoms.", "Electrons between the atoms, as in an electride, count as an atom's unless the density has a maximum there."], "values": {"mean_charges_e": {"Ti": 1.5, "Pd": -0.68, "P": -1.16}, "charges_of_unlike_sites_e": {"P1": -1.66, "P2": -0.67}, "mean_basin_volumes_Å3": {"Ti": 10.4, "Pd": 16.4, "P": 19.9}}, "structure": {"cell": {"a": 3.844, "c": 12.057}, "sites": [["Ti", "4f", "1/3", "2/3", 0.6001], ["Pd", "2b", 0, 0, 0.25], ["P", "2a", 0, 0, 0], ["P", "2c", "1/3", "2/3", 0.25]], "relaxed_in": "r²SCAN", "starting_structure": "a guess, made by putting other elements into a known structure and scaling its cell"}, "ground_state": {"method": "r²SCAN", "program": "our DFT code", "energy_above_hull_meV_per_atom": 172, "magnetic_order": "none"}, "run_times": {"this_property": ["Our DFT code, r²SCAN single point with Bader charges (10 atoms, 676 k-points): 23 s on 4 vCPUs (AMD EPYC)."]}}